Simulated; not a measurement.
{"formula": "FrTiPo2", "space_group": "C2/c", "property": "orbital make-up of the electronic states", "method": {"name": "r²SCAN+rVV10, with Löwdin's projections of the states", "program": "our DFT code", "known_error": "In our tests on 61 crystals, our DFT code and VASP agreed within 0.05 eV on a centre and 1 point on a share nine times in ten, but another choice of orbitals often changes a share by 10 to 60% of itself, and typically moves a centre by 0.1 eV, or by 0.3 for an early metal's d and 0.7 for a metal's p."}, "notes": ["Our DFT code projects the states on free atoms' orbitals, made orthogonal by Löwdin's method, and our own script averages over energy, so counts and shares are approximate.", "A shell's centre is the mean energy of the middle 80% of its filled states, over all its element's atoms, and its marks are the means around their 10% and 90% points. Its count includes its share of the bonds, so a formally empty shell has one too.", "Energies are from the valence-band top, and states are counted down to −17 eV. A shell may have gaps between its marks, so its centre is a mean and needn't be a level. Weight in a distant band can pull a mark far out, and the centre too.", "The shares of the highest filled and the lowest empty state are means over any states that are degenerate with them. Those within 0.3 eV can differ, since a flatter band nearby can outweigh that state.", "The rest of the states lies in shells that aren't named, such as most elements' outer s, or in no orbital, as between the atoms. Most metals' empty p shells aren't projected on, so their neighbours' counts and shares take in part of that weight.", "These states are calculated without spin–orbit coupling, which would split Po 6p.", "The remaining notes are on the crystal's structure and ground state.", "Nearly all the compounds of Fr and Po from which the hull is built are copies of like elements' compounds, so a missing competing phase is likelier than usual.", "Without a U, the gap in r²SCAN+rVV10 of a compound with moments on an open d shell can be several times too narrow.", "r²SCAN+rVV10 can choose the wrong magnetic order, or give one to a crystal that really has none."], "caution": "The crystal's structure or ground state is in some doubt; see the notes after the results.", "structure": {"cell": {"a": 8.324, "b": 13.922, "c": 6.618, "beta": 113.49}, "sites": [["Fr", "4e", 0, 0.143, 0.25], ["Ti", "4e", 0, 0.5011, 0.25], ["Po", "8f", 0.2029, 0.3872, 0.1033]], "relaxed_in": "r²SCAN+rVV10", "starting_structure": "a guess, made by putting other elements into another crystal's structure, with its cell estimated from like compounds, by learned potentials and a fit to DFT's volumes"}, "values": {"filled_shells": {"Ti 3d": {"electrons_per_atom": 2.8, "centre_eV": -1.25, "lower_mark_eV": -3.1, "upper_mark_eV": 0.0}, "Po 6p": {"electrons_per_atom": 4.7, "centre_eV": -1.89, "lower_mark_eV": -3.0, "upper_mark_eV": -1.0}}, "shares_within_0.3_eV_of_the_valence_band_top_percent": {"Ti 3d": 88, "Po 6p": 6, "the rest": 6}, "shares_within_0.3_eV_of_the_conduction_band_bottom_percent": {"Ti 3d": 91, "Po 6p": 6, "the rest": 3}, "shares_of_the_highest_filled_state_percent": {"Ti 3d": 93, "Po 6p": 1, "the rest": 5}, "shares_of_the_lowest_empty_state_percent": {"Ti 3d": 97, "the rest": 3}}, "ground_state": {"method": "r²SCAN+rVV10", "program": "our DFT code", "energy_above_hull_meV_per_atom": 0, "magnetic_order": "antiferromagnetic"}, "notes_on_the_results": {"notes": ["The remaining notes are on the crystal's structure and ground state.", "The ground state's band edges weren't searched for again with spin–orbit coupling, so its gap with that may be too wide."]}, "run_times": {"this_property": ["Our DFT code, r²SCAN+rVV10 single point with density of states (16 atoms, 60 k-points, 315-point k-mesh for the density of states, spin-polarised): 8.1 min on 16 vCPUs (Intel Xeon)."]}}